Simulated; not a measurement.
{"formula": "ZrCu6In6", "space_group": "Immm", "property": "orbital make-up of the electronic states", "method": {"name": "r²SCAN, with Löwdin's projections of the states", "program": "our DFT code", "known_error": "In our tests on 61 crystals, our DFT code and VASP agreed within 0.05 eV on a centre and 1 point on a share nine times in ten, but another choice of orbitals often changes a share by 10 to 60% of itself, and typically moves a centre by 0.1 eV, or by 0.3 for an early metal's d and 0.7 for a metal's p."}, "notes": ["Our DFT code projects the states on free atoms' orbitals, made orthogonal by Löwdin's method, and our own script averages over energy, so counts and shares are approximate.", "A shell's centre is the mean energy of the middle 80% of its filled states, over all its element's atoms, and its marks are the means around their 10% and 90% points. Its count includes its share of the bonds, so a formally empty shell has one too.", "Energies are from the Fermi level, and states are counted down to −12 eV, or −17 for Zr 4d, In 5s and In 5p. A shell may have gaps between its marks, so its centre is a mean and needn't be a level. Weight in a distant band can pull a mark far out, and the centre too.", "Densities of states are of both spins, and are converged to about 5%, except beside narrow peaks and in dips. Those at the Fermi level are averaged over about 0.1 eV, so beside a steep edge they take in its tail.", "The rest of the states lies in shells that aren't named, such as most elements' outer s, or in no orbital, as between the atoms. Most metals' empty p shells aren't projected on, so their neighbours' counts and shares take in part of that weight.", "These states are calculated without spin–orbit coupling, which would split In 5p."], "values": {"filled_shells": {"Zr 4d": {"electrons_per_atom": 3.3, "centre_eV": -1.84, "lower_mark_eV": -5.6, "upper_mark_eV": -0.3}, "Cu 3d": {"electrons_per_atom": 9.7, "centre_eV": -3.4, "lower_mark_eV": -4.4, "upper_mark_eV": -2.4}, "In 5s": {"electrons_per_atom": 1.2, "centre_eV": -6.1, "lower_mark_eV": -9.4, "upper_mark_eV": -1.9}, "In 5p": {"electrons_per_atom": 2.4, "centre_eV": -3.68, "lower_mark_eV": -7.9, "upper_mark_eV": -0.8}}, "states_at_the_fermi_level_per_eV_per_atom": 0.24, "mean_states_per_eV_per_atom_in_ranges_from_the_fermi_level": {"−1.5 to 0 eV": 0.39, "−0.3 to 0 eV": 0.28, "0 to 0.3 eV": 0.23, "0 to 1.5 eV": 0.29}, "shares_at_the_fermi_level_percent": {"In 5p": 42, "Zr 4d": 30, "Cu 3d": 11, "In 5s": 7, "the rest": 10}, "states_at_the_fermi_level_per_eV_per_atom_of_its_element": {"Zr 4d": 0.92, "Cu 3d": 0.059, "In 5s": 0.036, "In 5p": 0.22}}, "structure": {"cell": {"a": 5.417, "b": 8.996, "c": 9.045}, "sites": [["Zr", "2a", 0, 0, 0], ["Cu", "4h", 0, 0.2563, 0.5], ["Cu", "8k", 0.25, 0.25, 0.25], ["In", "4g", 0, 0.3354, 0], ["In", "4i", 0, 0, 0.3372], ["In", "4j", 0.5, 0, 0.1697]], "relaxed_in": "r²SCAN", "starting_structure": "a guess, made by putting other elements into another crystal's structure, and relaxing or resizing it with learned potentials"}, "ground_state": {"method": "r²SCAN", "program": "our DFT code", "energy_above_hull_meV_per_atom": 7, "magnetic_order": "none"}, "notes_on_the_results": {"notes": ["Within 1.5 eV of the Fermi level the density of states, per eV and atom and averaged over about 0.1 eV, is highest (0.55) at −1.05 eV. Within 1.5 eV of the Fermi level it is lowest (0.22) at +0.60 eV."]}, "run_times": {"this_property": ["Our DFT code, r²SCAN single point with density of states (13 atoms, 8×8×8 k-mesh, 14×14×14 k-mesh for the density of states): 67 s on 16 vCPUs (AMD EPYC)."]}}